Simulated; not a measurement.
{"title": "Electromigration barriers: the Si vacancy in CoSi", "crystal": {"formula": "CoSi", "structure": "B20", "space group": "P2_13 (198)", "r²SCAN conventional cell's edges in Å, and its angles": [4.382, 4.382, 4.382, 90.0, 90.0, 90.0]}, "method": "Plane-wave PAW DFT in our DFT code, in a periodic cell of 128 sites, at the perfect crystal's lattice at 0 K, with no spin–orbit coupling or zero-point energy. The learned potential PET-MAD proposed the starting structures, and gives none of the values. Structures and vibrations are r²SCAN's, with collinear spin in a defect's cell, started on its Co, with 0.25 eV of Gaussian smearing and k-points about 0.25 Å⁻¹ apart. Energies are single points on an interpolated mesh that is three times as fine, extrapolated from 0.15 eV of smearing to none, each with a search for lower electronic and magnetic states at 0.36 Å⁻¹. PBEsol and RPBE take those structures, scaled to their own volumes of the crystal. The smooth cutoff's middle is 510 eV in r²SCAN and 390 eV in the others. Each energy is corrected to zero pressure, by r²SCAN's stress and bulk modulus.", "lab_check": "This method missed its lab check. The main method differed from the measured values of 12 energies of vacancies' formation and migration by 12% on average; 5 elements' activation energies of self-diffusion by 3% on average; 5 elements' diffusion coefficients at high temperatures by a factor of 6.9 on average (all too low); 7 tracers' activation energies in compounds by 27% on average (5 too high); and 4 tracers' diffusion coefficients in compounds by a factor of 110 on average (all too low). Those are in Al, Co, Cu, Mo, MoSi2, Ni2Si, Ni3Al, NiAl, TiAl and W, and we found no firm value for Ru, Rh or Ir. Only the compounds' tracers were outside our limits. Compounds were taken as exactly stoichiometric, though a slight excess of one element can move their energies by more than these misses.", "our_tests": "In r²SCAN, in five or six crystals of high symmetry, cells of over twice the size moved 24 single defects' formation energies by 2% on average (0.13 eV at most), and 10 vacancies' barriers by 2% (0.08 eV). One of those cells' 9 searches for an interstitial missed its lowest form, by 0.2 eV. Denser k-points moved such energies by under 1% on average, and prefactors by up to threefold. A second search, on another potential, repeated 20 of 20 defects' barriers, and VASP's single points differed on 13 by under 1% on average (0.04 eV at most). A search can still miss a lower form or route. ", "about": "As this defect travels it carries 1 Si atom the other way. A migration barrier is the highest saddle of the lowest route found on which the defect advances without end, over the lowest form that has the same atoms, which needn't lie on that route. How much it carries depends on its number too, so the activation energy adds its formation energy, with atoms taken from or given to the bulk. That is an effective energy at 300 °C, with the chemical potentials that the bulk's single defects set at the exact composition. Rates are from classical harmonic transition-state theory, with the forms in equilibrium with each other, and are poor for barriers under about 0.15 eV. All methods use r²SCAN's vibrations of all the free atoms, in which any mode under 1.0 THz counts as that, but for a saddle's unstable one. Diffusion is that of a walk on the listed hops. A hop with no prefactor of its own takes that of r²SCAN's limiting one, and a form with no vibrations of its own takes the entropy of r²SCAN's lowest. The walk's count of parallel paths can be threefold off. The temperatures stand for a working chip, an accelerated test and the hottest step in making its wiring, at zero pressure. The current's force isn't calculated here. Lengths are in Å, volumes in Å³, charges in e and moments in μB. Bader charges are rough, and are left out where the program found their basins unstable.", "search": {"about": "The potential tried hops of near atoms of either element into an empty site, and of two in a chain where one alone fell back. The defect had to stay within about 5 Å across, with at most three further misplaced atoms or empty sites. It sought no saddle over 7 eV. r²SCAN screened the likely hops by single points, and refined the lowest routes by climbing-image elastic bands.", "on the potential": {"forms": 13, "elastic bands": 21}, "in r²SCAN": {"single points": 3, "relaxations": 1, "elastic bands": 1}}, "effective formation energy of its lowest form, eV": {"r²SCAN": 1.37, "PBEsol": 1.92, "RPBE": 1.54, "spread": "0.55 eV, or 34% of their mean size"}, "supercell": [[8.7646, 8.7646, 0.0], [8.7646, 0.0, 8.7646], [8.7646, -8.7646, 0.0]], "perfect crystal, in r²SCAN": {"Si": {"mean Bader charge": 0.53, "mean Bader volume": 10.1}, "Co": {"mean Bader charge": -0.53, "mean Bader volume": 11.0}}, "forms, with energies over each method's lowest": [{"form": 1, "energy, eV": {"r²SCAN": 0.0, "PBEsol": 0.0, "RPBE": 0.0}, "in r²SCAN": {"parts": [{"part": "Si vacancy", "neighbours": {"Co": "1 at 2.30, 3 at 2.33, 3 at 2.46", "Si": "6 at 2.63"}, "neighbours in the perfect cell": {"Co": "1 at 2.29, 3 at 2.31, 3 at 2.40", "Si": "6 at 2.71"}, "neighbours' mean Bader charges": {"Co": -0.43, "Si": 0.48}}], "structure": {"elements, in order": "Si63Co64", "positions": [[2.8741, 0.6899, 1.5069], [18.2191, 1.5069, 2.874], [10.2715, -5.8905, 0.6899], [8.0697, -0.6769, 3.6955], [7.2542, -3.6913, 1.5106], [13.8316, 5.8949, 2.8767], [5.8864, -1.497, 0.6892], [8.0923, 3.6938, 3.7033], [7.2475, 0.6932, 1.5034], [5.0368, 1.5773, 2.9085], [5.8937, 2.8719, 0.6853], [16.8408, -5.0679, 8.072], [7.2472, 0.6965, 5.8858], [22.6016, 1.4961, 7.271], [14.5904, -5.8577, 5.0145], [16.8367, -0.6885, 3.6966], [7.2711, 5.0723, 1.4961], [13.7791, -2.939, 2.9069], [14.6504, -1.5174, 0.6964], [12.4679, -0.6723, 3.6936], [11.6731, -3.7278, 1.5772], [9.4499, -2.8709, 2.8719], [10.2681, -1.517, 0.6931], [12.4613, -0.6925, 8.0761], [11.6716, -3.75, 5.8257], [18.2257, 5.8858, 7.2472], [10.2607, -1.4935, 5.0721], [12.463, 3.6984, 3.6983], [11.643, 0.6872, 1.5085], [9.4518, 1.5086, 2.8784], [10.2732, 2.8785, 0.6872], [12.4613, 3.6942, 8.0704], [11.6435, 0.687, 5.884], [9.4455, 1.507, 7.2586], [10.2683, 2.8765, 5.0703], [12.4588, 8.0705, 3.6966], [11.6411, 5.0704, 1.5037], [9.4516, 5.8841, 2.8788], [10.2716, 7.2586, 0.6808], [21.2247, -0.6949, 8.0876], [11.6413, 5.0671, 5.8947], [18.2185, -2.8782, 7.2675], [19.0399, -1.5105, 5.0732], [16.8432, -0.686, 8.0785], [16.0254, -3.7011, 5.8884], [13.8282, -2.8761, 7.2607], [14.6531, -1.5038, 5.0635], [16.8351, 3.6967, 3.6941], [16.0232, 0.6809, 1.5069], [13.835, 1.5038, 2.8764], [14.6487, 2.8789, 0.6869], [16.8523, 3.6954, 8.0696], [16.0322, 0.6892, 5.8864], [13.8379, 1.5107, 7.2541], [14.6594, 2.8768, 5.067], [16.8421, 8.0775, 8.0774], [16.029, 5.0685, 5.8835], [13.833, 5.8835, 7.2644], [14.6481, 7.2645, 5.0684], [21.2231, 3.7034, 8.0924], [20.401, 0.6852, 5.8937], [18.2224, 1.5034, 7.2474], [19.1064, 2.9085, 5.0367], [9.3976, -8.1317, 0.6329], [10.302, -5.0224, 2.8182], [12.5067, -5.9464, 1.5374], [11.5828, -7.2273, 3.7419], [5.0226, -3.7391, 0.6419], [5.922, -0.6093, 2.8329], [8.1169, -1.5448, 1.5555], [7.2027, -2.8186, 3.7447], [5.0085, 0.6479, 0.6238], [14.7539, -4.9956, 2.8092], [8.1331, 2.8194, 1.5536], [7.2063, 1.5649, 3.7469], [13.7566, -8.1205, 5.015], [14.6906, -5.0138, 7.1964], [16.8847, -5.9391, 5.9324], [15.9724, -7.2063, 8.1313], [13.7797, -3.7726, 0.6441], [14.697, -0.6445, 2.8255], [16.896, -1.5569, 1.5582], [15.9611, -2.8386, 3.7507], [9.3885, -3.756, 0.6478], [10.3181, -0.6315, 2.8193], [12.5116, -1.5583, 1.5648], [11.5738, -2.7754, 3.7691], [9.4086, -3.7495, 4.9921], [10.3229, -0.6332, 7.2076], [12.5154, -1.5681, 5.9259], [11.5901, -2.8322, 8.1201], [9.401, 0.6364, 0.6361], [10.3209, 3.7464, 2.8295], [12.511, 2.8296, 1.5562], [11.5942, 1.5563, 3.7462], [9.396, 0.6425, 5.019], [19.0807, -5.0225, 7.2119], [12.5109, 2.8306, 5.9335], [11.5934, 1.5523, 8.129], [9.4071, 5.019, 0.6312], [19.0815, -0.6356, 2.8288], [3.7421, -1.5527, 1.5514], [11.5952, 5.9335, 3.7462], [18.1711, -3.7421, 5.0254], [19.0848, -0.6478, 7.2198], [21.274, -1.5619, 5.9459], [20.3622, -2.8426, 8.1552], [13.7891, -3.7402, 5.0244], [14.6986, -0.6363, 7.2087], [16.893, -1.5559, 5.9339], [15.9733, -2.8306, 8.1283], [13.7836, 0.6314, 0.6423], [14.6982, 3.7464, 2.8305], [8.1289, -5.9358, 1.5522], [15.9765, 1.5514, 3.7421], [13.79, 0.6419, 5.0224], [14.7106, 3.7448, 7.2027], [16.9198, 2.8329, 5.9219], [15.9844, 1.5556, 8.1169], [13.7852, 5.0207, 5.0206], [23.4651, -0.638, 7.21], [8.1265, -1.5546, 5.9357], [15.9746, 5.9358, 8.1265], [18.1771, 0.6239, 5.0084], [19.0944, 3.7469, 7.2061], [12.5336, -5.9555, 5.9893], [20.3486, 1.5539, 8.1329]]}}}], "hops, with energies likewise": [{"hop": 1, "from form": 1, "to form": 1, "moves": ["Si goes 2.54 Å, from Si's site to Si's site"], "saddle, eV": {"r²SCAN": 1.1, "PBEsol": 1.02, "RPBE": 0.92}, "r²SCAN Vineyard prefactor from form 1, THz": 13.0}], "directions": {"in any direction": {"the hops in one period of r²SCAN's route, each in some orientation and sense": [1, 1], "limiting hop": {"r²SCAN": 1, "PBEsol": 1, "RPBE": 1}, "migration barrier, eV": {"r²SCAN": 1.1, "PBEsol": 1.02, "RPBE": 0.92, "spread": "0.17 eV, or 17% of their mean size"}, "activation energy, with its formation, eV": {"r²SCAN": 2.46, "PBEsol": 2.93, "RPBE": 2.46, "spread": "0.47 eV, or 18% of their mean size"}, "r²SCAN migration volume": 3.1, "rates": {"r²SCAN unstable mode, i THz": 3.4, "r²SCAN Vineyard prefactor from form 1, in the fixed cell, THz": 13.0, "prefactor with thermal expansion, as used, THz": 73.0, "log10 of the passages over one such saddle each way, per second, over the number of defects in the lowest form": {"100 °C": {"r²SCAN": -1.0, "PBEsol": 0.1, "RPBE": 1.4, "spread": 2.4}, "300 °C": {"r²SCAN": 4.2, "PBEsol": 4.9, "RPBE": 5.8, "spread": 1.6}, "400 °C": {"r²SCAN": 5.7, "PBEsol": 6.3, "RPBE": 7.0, "spread": 1.3}}}, "log10 of the defect's own diffusion coefficient at 300 °C, in cm²/s": {"r²SCAN": -10.9, "PBEsol": -10.2, "RPBE": -9.4}, "limiting saddle, in r²SCAN": {"moving atoms": [{"element": "Si", "off the straight line": 0.29, "neighbours": {"Co": "1 at 2.10, 1 at 2.17, 1 at 2.21, 1 at 2.39, 1 at 2.46", "Si": "1 at 2.28"}, "Bader charge": 0.69, "Bader volume": 11.4}], "structure": {"elements, in order": "Si63Co64", "positions": [[2.8714, 0.6949, 1.5053], [18.2451, 1.5161, 2.8868], [10.2805, -5.8829, 0.695], [8.0768, -0.6809, 3.7025], [7.2619, -3.6976, 1.5178], [13.83, 5.8876, 2.8834], [5.8896, -1.5126, 0.677], [8.0452, 3.6806, 3.7326], [7.2783, 0.6742, 1.4847], [5.1105, 1.4077, 2.7266], [5.9026, 2.8722, 0.6384], [16.8412, -5.0583, 8.0751], [7.1975, 0.7667, 5.8625], [22.6206, 1.5289, 7.2536], [13.5092, -5.7509, 4.3029], [16.8447, -0.6904, 3.6987], [7.2895, 5.1052, 1.484], [13.7911, -2.9362, 2.9093], [14.6531, -1.5022, 0.6896], [12.4681, -0.6712, 3.6945], [11.6734, -3.7097, 1.5842], [9.4571, -2.8699, 2.8788], [10.2745, -1.5154, 0.6986], [12.4526, -0.693, 8.0724], [11.6481, -3.7279, 5.8484], [18.2167, 5.8995, 7.2491], [10.255, -1.4808, 5.0741], [12.4598, 3.7016, 3.7021], [11.6492, 0.684, 1.5162], [9.4496, 1.5184, 2.8804], [10.2708, 2.8824, 0.6965], [12.4638, 3.6956, 8.0751], [11.6431, 0.6914, 5.8842], [9.4586, 1.5098, 7.2669], [10.282, 2.8871, 5.0666], [12.4527, 8.0687, 3.703], [11.6354, 5.0771, 1.5129], [9.4427, 5.8875, 2.8808], [10.2722, 7.2675, 0.6839], [21.2254, -0.6846, 8.0888], [11.6427, 5.0737, 5.8962], [18.2076, -2.8845, 7.2692], [19.024, -1.513, 5.0724], [16.8456, -0.6974, 8.0711], [15.9786, -3.7565, 5.8583], [13.8259, -2.8819, 7.2588], [14.6526, -1.5084, 5.0609], [16.8396, 3.6979, 3.6983], [16.0282, 0.6899, 1.5096], [13.8387, 1.5049, 2.8767], [14.6513, 2.8842, 0.6964], [16.8497, 3.7006, 8.0684], [16.0346, 0.6777, 5.8809], [13.8395, 1.5076, 7.2378], [14.6597, 2.8772, 5.0646], [16.837, 8.099, 8.0663], [16.0292, 5.0748, 5.8845], [13.8307, 5.8934, 7.2611], [14.651, 7.2669, 5.0717], [21.2093, 3.7074, 8.1261], [20.381, 0.6637, 5.9051], [18.2208, 1.5042, 7.2539], [19.069, 2.8978, 5.0542], [9.4032, -8.1214, 0.637], [10.3128, -5.0207, 2.828], [12.5248, -5.9314, 1.5649], [11.6545, -7.1649, 3.7617], [5.0182, -3.7336, 0.6455], [5.9506, -0.6521, 2.8315], [8.1239, -1.5518, 1.5556], [7.2095, -2.8259, 3.7491], [5.0219, 0.6268, 0.5943], [14.7837, -5.0067, 2.7057], [8.1388, 2.8136, 1.5518], [7.1751, 1.5812, 3.7298], [13.7444, -8.1019, 4.9777], [14.6942, -5.0101, 7.2493], [16.9453, -5.9473, 5.9546], [15.9761, -7.1847, 8.1277], [13.7753, -3.7642, 0.6378], [14.7022, -0.6401, 2.8242], [16.8998, -1.5372, 1.5476], [15.9753, -2.8294, 3.7382], [9.3982, -3.7543, 0.6575], [10.3111, -0.6205, 2.8273], [12.5203, -1.5503, 1.5629], [11.5709, -2.7621, 3.7757], [9.4092, -3.7463, 4.9991], [10.3157, -0.6254, 7.208], [12.5032, -1.5473, 5.9361], [11.5827, -2.8255, 8.1275], [9.4032, 0.6305, 0.6348], [10.3143, 3.7545, 2.8364], [12.5087, 2.8345, 1.5674], [11.5964, 1.5561, 3.7469], [9.3738, 0.66, 5.0109], [19.0906, -5.006, 7.2171], [12.5119, 2.8338, 5.9339], [11.5965, 1.5574, 8.1294], [9.4071, 5.0266, 0.6308], [19.0897, -0.6341, 2.8311], [3.7474, -1.5511, 1.5543], [11.5895, 5.9366, 3.7508], [18.1644, -3.7474, 5.0246], [19.0744, -0.6568, 7.2213], [21.2736, -1.5496, 5.9418], [20.3645, -2.8366, 8.1567], [13.7553, -3.6867, 5.0567], [14.7014, -0.6403, 7.2045], [16.8805, -1.5816, 5.9351], [15.9704, -2.8369, 8.1417], [13.7931, 0.642, 0.6365], [14.7006, 3.7459, 2.835], [8.1409, -5.9363, 1.5624], [15.9826, 1.5524, 3.7448], [13.7929, 0.6413, 5.0188], [14.709, 3.7495, 7.1989], [16.9101, 2.8313, 5.9266], [15.9877, 1.5452, 8.1071], [13.7837, 5.0229, 5.0238], [23.4606, -0.6189, 7.1989], [8.1178, -1.5392, 5.9363], [15.9706, 5.9499, 8.1181], [18.1755, 0.6329, 5.0123], [19.0747, 3.759, 7.2244], [12.4314, -5.9889, 6.0873], [20.3314, 1.5387, 8.1632]]}}}}, "for reference, copper's vacancy, calculated alike": {"migration barrier, eV": {"r²SCAN": 0.81, "PBEsol": 0.82, "RPBE": 0.69}, "activation energy, with its formation, eV": {"r²SCAN": 1.96, "PBEsol": 2.07, "RPBE": 1.68}}, "doubts": ["Some of these results are doubtful; see the notes after them."], "notes_on_the_results": {"doubts": ["In a run of the vibrations the program warned that the electronic state is probably unstable, so the entropies and prefactors are less sure."]}, "run_times": ["r²SCAN relaxation of the crystal, and its stresses in each functional, in our DFT code (8 atoms): 57 s on 16 vCPUs (AMD EPYC).", "r²SCAN relaxation in our DFT code, 2 runs (127 to 128 atoms): 10 to 16 s each on one H200.", "r²SCAN single point, with a search for lower electronic states, in our DFT code (128 atoms): 326 s on 16 vCPUs (AMD EPYC).", "PBEsol single point, with a search for lower electronic states, in our DFT code, 3 runs (127 to 128 atoms): 13 to 23 s each on one H200.", "RPBE single point, with a search for lower electronic states, in our DFT code, 3 runs (127 to 128 atoms): 19 to 33 s each on one H200.", "r²SCAN vibrations in our DFT code, 4 runs (127 to 128 atoms): 15 to 5,959 s each on one H200.", "search for forms and paths on a learned potential (127 atoms): 642 s on 16 vCPUs (AMD EPYC).", "r²SCAN single points on proposed structures in our DFT code (127 atoms): 439 s on 16 vCPUs (AMD EPYC).", "r²SCAN climbing-image elastic band in our DFT code (127 atoms): 127 s on one H200.", "r²SCAN single point, with a search for lower electronic states, in our DFT code, 2 runs (127 atoms): 46 to 49 s each on one H200."]}